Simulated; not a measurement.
{"formula": "RaPdO3", "space_group": "P6_3/mmc", "property": "Bader charges", "method": {"name": "r²SCAN, with Bader's analysis of the density", "program": "our DFT code", "known_error": "In our tests on over 100 crystals, our DFT code's and VASP's mean charges of an element differed by 0.01 e in the median, and by about 0.3 e at most, in perchlorates, where our DFT code's match a calculation with all the electrons."}, "notes": ["A Bader charge is not an oxidation state: in a salt it's usually smaller, and in an alloy it also counts how the atoms share the space.", "Our own script averages the atoms' charges, and gives any maximum of the density on a bond between two like atoms of a non-metal or metalloid to those atoms.", "The values leave out spin–orbit coupling.", "The remaining notes are on the crystal's structure and ground state.", "Nearly all the compounds of Ra from which the hull is built are copies of like elements' compounds, so a missing competing phase is likelier than usual.", "In our tests on compounds of Rh, Ir, Pd, Pt or Au with oxygen or a halogen, the gap in r²SCAN was typically 30 to 50% narrower than HSE06's, which may itself be too wide."], "values": {"mean_charges_e": {"Ra": 1.69, "Pd": 1.37, "O": -1.02}, "mean_basin_volumes_Å3": {"Ra": 27.1, "Pd": 10.8, "O": 13.4}}, "structure": {"cell": {"a": 5.848, "c": 5.267}, "sites": [["Ra", "2c", "1/3", "2/3", 0.25], ["Pd", "2a", 0, 0, 0], ["O", "6h", 0.8491, 0.6982, 0.25]], "relaxed_in": "r²SCAN", "starting_structure": "a guess, made by putting other elements into another crystal's structure, with its cell estimated from like compounds, by learned potentials and a fit to DFT's volumes"}, "ground_state": {"method": "r²SCAN", "program": "our DFT code", "energy_above_hull_meV_per_atom": 0, "magnetic_order": "none"}, "run_times": {"this_property": ["Our DFT code, r²SCAN single point with Bader charges (10 atoms, 7×7×7 k-mesh): 29 s on 4 vCPUs (Intel Xeon)."]}}